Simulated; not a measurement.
{"formula": "LaPt4In4", "space_group": "P6_3/mmc", "property": "electric field gradients and quadrupole couplings", "method": {"name": "r²SCAN", "program": "dft", "known_error": "In our tests on 74 crystals, 83 quadrupole couplings of various elements lay typically 10% from the measured ones, and within 25% four times in five, though small ones can be far off."}, "notes": ["Spin–orbit coupling is left out, which can move the gradients at and beside Pt and In. In our tests it moved some heavy elements' by next to nothing, and Bi's in Bi₂Se₃ by over half."], "caution": "Some of these results are doubtful; see the notes after them.", "values": {"sites": null}, "structure": {"cell": {"a": 4.623, "c": 20.426}, "sites": [["La", "2c", "1/3", "2/3", 0.25], ["Pt", "4f", "1/3", "2/3", 0.0909], ["Pt", "4f", "1/3", "2/3", 0.6773], ["In", "4e", 0, 0, 0.1362], ["In", "4f", "1/3", "2/3", 0.5419]], "relaxed_in": "r²SCAN", "starting_structure": "a guess, made by putting other elements into another crystal's structure, and relaxing or resizing it with learned potentials"}, "ground_state": {"method": "r²SCAN", "program": "dft", "energy_above_hull_meV_per_atom": 25, "magnetic_order": "none"}, "notes_on_the_results": {"notes": ["The gradients are for atoms at rest. Vzz is the tensor's principal value of largest size, in 10²¹ V/m², and η its asymmetry. A site's number counts its element's sites in the structure's order. None is given as a value, since a gradient at Pt didn't settle.", "The gradient at Pt1 didn't settle, since its Vzz of about −0.41 changes by 0.37 on a coarser mesh of k-points.", "At Pt2, Vzz = −13.7 along c (along its bonds to In and Pt) and η = 0.", "By Löwdin's projections, Pt2's d orbitals hold 9.04 electrons, and dxy + dx²−y² − (dxz + dyz)/2 − dz² is +0.03, with z along the axis of Vzz. These counts move charge from anions to cations, so they compare only between sites with like neighbours, and to about 0.03 electron. A positive imbalance makes Vzz more positive, but uneven p orbitals, which aren't counted, often outweigh it.", "Vzz at other sites: La −0.77, In1 +19.4, In2 −12.9. Vzz at La is unsure, since it changes much with the k-points.", "At another element's site that isn't called unsure, a coarser mesh of k-points may change the gradient by up to a quarter, or by 0.04 × 10²¹ V/m² where it is small."]}, "run_times": {"this_property": ["r²SCAN single point with electric field gradients, 2 runs (18 atoms, 800 eV cutoff): 52 s (363 k-points) and 2.0 min (784 k-points) on 16 vCPUs (Intel Xeon).", "r²SCAN single point (18 atoms, 363 k-points): 12 s on 16 vCPUs (AMD EPYC).", "Together these used 49 vCPU-minutes."]}}